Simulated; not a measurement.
{"subject": "Diffusion of Mg along the Σ7 (321)[-111] symmetric tilt boundary of Rh (fcc)", "series": ["Solutes and the host's own atoms diffusing along the Σ7 (321)[-111] symmetric tilt boundary of Rh (fcc), in which the moving element changes", "Diffusion of Mg along grain boundaries of Rh (fcc), in which the boundary changes", "Diffusion of Mg along the Σ7 (321)[-111] symmetric tilt boundary of metals, in which the host changes"], "method": "Plane-wave PAW r²SCAN, at a cutoff of 450 eV, with no spin–orbit coupling, zero-point energy, tunnelling or entropy. The periodic cell has 144 sites and one defect, 8.5 Å from its images. Its size is fixed, as are the atoms at its second boundary, 12.4 Å away. The perfect crystal's cell has 108 sites, and meshes that are about as dense. A learned potential proposed the defect's forms and the hops between them, some of several atoms at once, within about 4.5 Å of the boundary. An optimiser of ours then relaxed on r²SCAN's forces the forms that might be lowest, and the forms and saddles of the lowest routes, aiming at 0.03 eV/Å, on 5 k-points and with a Gaussian smearing of 0.25 eV. Those runs had no spin. It passed by those of the host's hops that the potential, corrected by the case's DFT results, put about 0.3 eV or more under their route's top. Hops in which atoms pass from site to site in a ring round the cell were left out. Each relaxed hop was traced from end to end, in steps that move no atom by more than about 1 Å, so a short one may have no points but its ends and its top. No frequencies were calculated. Each energy is a single point on 29 k-points, with a search for lower electronic states, extrapolated from a smearing of 0.15 eV. There the program solves a few k-points and interpolates to the rest, and the search's trials take a coarser mesh. The other methods are such single points on r²SCAN's deciding structures, on 29 k-points, scaled to their own volume of Rh: PBEsol (360 eV, lengths × 0.9943) and RPBE (360 eV, lengths × 1.0142). Lengths, charges and moments are r²SCAN's. A route is a chain of hops that carries Mg on without end, at least partly along the named direction, and its migration barrier is its highest point over that defect's lowest form. A guest and its vacancy or extra atom travel together, within about half the cell's width, so routes on which they part are left out. Each activation energy counts from the lowest state in its own cell, so where the boundary binds the mover it can have a higher one than the crystal and still carry more. An activation energy adds the cost of forming that defect from the lowest state of Mg in the same cell, with the host's atoms taken from or given to the perfect crystal.", "known_errors": "In random cases without a gap, a second search, twice as hard and on another potential, changed the easiest direction's value by 0.03 eV on average (2% of the mean value), and by over 0.1 eV in 4 of 32, and the other direction's by 0.02 eV on average (1% of the mean value), and by over 0.1 eV in 3 of 32. In tests, mostly of metals' grain boundaries, a new search in a cell of about twice the area changed the easiest direction's value by 0.15 eV on average (8% of the mean value), and by over 0.1 eV in 7 of 12, and the other direction's by 0.13 eV on average (6% of the mean value), and by over 0.1 eV in 3 of 11. One ordered boundary or interface at 0 K isn't a real one, which is more disordered and has many routes.", "lab_check": "This sort missed its lab check, of activation energies in metals. Differences between guests in one metal were off by 0.41 eV, or 148% of their measured size. Differences between metals' self-diffusion were off by 0.50 eV, or 54% of their measured size. Most guests' measurements are of the triple product, which includes segregation, and were compared with the route's top over the guest in the perfect crystal. The median of three of our higher-energy boundaries stood for a polycrystal. Each was taken in its easiest direction, though a real polycrystal needs the harder ones too.", "clean_boundary": {"method": "r²SCAN", "crystal": "fcc", "sigma": 7, "disorientation_deg": 38.21, "energy_J_m2": 1.349, "excess_volume_A": 0.25, "work_of_separation_J_m2": 4.01, "roomiest_hole_radius_A": 2.13, "roomiest_hole_radius_in_the_bulk_A": 1.9, "repeat_in_coincidence_cells": 1, "found_by": "A search of 1,778 trials on interatomic potentials, ranked by the learned PET-MAD, varied the grains' slide, the boundary's number of atoms and its repeat, at the crystal's composition. r²SCAN relaxed the lowest candidates, and this is the lowest of those that ended soundly, or the simplest that ties with it."}, "in_the_perfect_crystal": [{"defect": "Mg on a site", "searched": {"PET-MAD": {"starts": 5, "forms": 1}, "r²SCAN": {"forms": 1}}, "forms": [{"form": "A", "Mg": {"neighbours_A": {"Rh": [2.7, 2.7, 2.7, 2.7, 2.7, 2.7, 2.7, 2.7, 2.7, 2.7, 2.7, 2.7]}, "next_atom_beyond_those_A": 3.78, "Voronoi_volume_A3": 14.0, "from_the_nearest_Rh_site_A": 0.0, "Bader_charge_e": 1.62}, "over_the_lowest_form_eV": {"r²SCAN": 0.0}}], "lowest_form_over_the_lowest_state_of_Mg_here_eV": {"r²SCAN": 0.0, "PBEsol": 0.0, "RPBE": 0.0}}, {"defect": "Mg in place of Rh, with one Rh vacancy", "searched": {"PET-MAD": {"starts": 20, "forms": 7, "paths": 19}, "r²SCAN": {"forms": 6, "paths": 2, "further_tops_looked_at": 5}}, "forms": [{"form": "A", "Mg": {"neighbours_A": {"Rh": [2.69, 2.69, 2.69, 2.69, 2.71, 2.71, 2.72, 2.72, 2.72, 2.72, 2.73, 2.76]}, "next_atom_beyond_those_A": 3.75, "Voronoi_volume_A3": 14.1, "from_the_nearest_Rh_site_A": 0.04, "Bader_charge_e": 1.62}, "emptiest_Rh_site_before_it_was_emptied": {"neighbours_A": {"Rh": [2.69, 2.69, 2.69, 2.69, 2.69, 2.69, 2.69, 2.69, 2.69, 2.69, 2.69, 2.69]}, "next_atom_beyond_those_A": 3.8, "Voronoi_volume_A3": 13.7}, "nearest_atom_to_that_site_now_A": 2.61, "Mg_to_that_A": 5.33, "over_the_lowest_form_eV": {"r²SCAN": 0.0}}, {"form": "B", "Mg": {"neighbours_A": {"Rh": [2.66, 2.66, 2.66, 2.66, 2.69, 2.69, 2.76, 2.76, 2.76, 2.76, 2.82]}, "next_atom_beyond_those_A": 3.65, "Voronoi_volume_A3": 15.4, "from_the_nearest_Rh_site_A": 0.14, "Bader_charge_e": 1.61}, "emptiest_Rh_site_before_it_was_emptied": {"neighbours_A": {"Rh": [2.69, 2.69, 2.69, 2.69, 2.69, 2.69, 2.69, 2.69, 2.69, 2.69, 2.69, 2.69]}, "next_atom_beyond_those_A": 3.8, "Voronoi_volume_A3": 13.7}, "nearest_atom_to_that_site_now_A": 2.55, "Mg_to_that_A": 2.55, "over_the_lowest_form_eV": {"r²SCAN": 0.04}}, {"form": "C", "Mg": {"neighbours_A": {"Rh": [2.7, 2.7, 2.7, 2.7, 2.7, 2.7, 2.7, 2.7, 2.7, 2.7, 2.71, 2.71]}, "next_atom_beyond_those_A": 3.78, "Voronoi_volume_A3": 14.0, "from_the_nearest_Rh_site_A": 0.0, "Bader_charge_e": 1.62}, "emptiest_Rh_site_before_it_was_emptied": {"neighbours_A": {"Rh": [2.69, 2.69, 2.69, 2.69, 2.69, 2.69, 2.69, 2.69, 2.69, 2.69, 2.69, 2.69]}, "next_atom_beyond_those_A": 3.8, "Voronoi_volume_A3": 13.7}, "nearest_atom_to_that_site_now_A": 2.64, "Mg_to_that_A": 6.58, "over_the_lowest_form_eV": {"r²SCAN": 0.08}}, {"form": "D", "Mg": {"neighbours_A": {"Rh": [2.69, 2.69, 2.7, 2.7, 2.7, 2.71, 2.71, 2.71, 2.71, 2.71, 2.72, 2.72]}, "next_atom_beyond_those_A": 3.78, "Voronoi_volume_A3": 14.0, "from_the_nearest_Rh_site_A": 0.01, "Bader_charge_e": 1.61}, "emptiest_Rh_site_before_it_was_emptied": {"neighbours_A": {"Rh": [2.69, 2.69, 2.69, 2.69, 2.69, 2.69, 2.69, 2.69, 2.69, 2.69, 2.69, 2.69]}, "next_atom_beyond_those_A": 3.8, "Voronoi_volume_A3": 13.7}, "nearest_atom_to_that_site_now_A": 2.63, "Mg_to_that_A": 4.65, "over_the_lowest_form_eV": {"r²SCAN": 0.08}}], "lowest_form_over_the_lowest_state_of_Mg_here_eV": {"r²SCAN": 1.74, "PBEsol": 1.97, "RPBE": 1.64}, "main_hops": [{"hop": 1, "between_forms": ["B", "B"], "atoms_that_move_A": [["Mg", 2.4]], "Mg_at_the_top": {"neighbours_A": {"Rh": [2.46, 2.46, 2.46, 2.47]}, "next_atom_beyond_those_A": 2.95, "Voronoi_volume_A3": 17.4, "Bader_charge_e": 1.6}, "top_over_its_two_ends_eV": {"r²SCAN": [0.67, 0.67]}, "top_over_the_lowest_form_eV": {"r²SCAN": 0.71}}, {"hop": 2, "between_forms": ["B", "D"], "atoms_that_move_A": [["Rh", 2.59]], "Rh_at_the_top": {"neighbours_A": {"Rh": [2.46, 2.46, 2.47, 2.47, 2.87, 2.91, 2.93, 2.93]}, "next_atom_beyond_those_A": 3.41, "Voronoi_volume_A3": 17.2, "Bader_charge_e": 0.05}, "top_over_its_two_ends_eV": {"r²SCAN": [1.81, 1.77]}, "top_over_the_lowest_form_eV": {"r²SCAN": 1.85}}], "lowest_route_in_any_direction": {"hops_in_a_repeat": 7, "repeat_A": 2.69, "highest_hop": 2, "migration_barrier_eV": {"r²SCAN": 1.85, "PBEsol": 1.95, "RPBE": 1.68}}}, {"defect": "Mg as an interstitial, or on a site beside an interstitial Rh atom", "not_calculated": "The learned potential put this defect's forms, and any routes that it found, over 1 eV above another's."}], "at_the_boundary": [{"defect": "Mg on a site", "searched": {"PET-MAD": {"starts": 25, "forms": 9}, "r²SCAN": {"forms": 4}}, "forms": [{"form": "A", "Mg": {"height_A": 1.79, "neighbours_A": {"Rh": [2.65, 2.67, 2.67, 2.71, 2.73, 2.73, 2.75, 2.76, 2.79, 2.8, 2.88, 3.05]}, "next_atom_beyond_those_A": 3.51, "Voronoi_volume_A3": 15.2, "from_the_nearest_Rh_site_A": 0.12, "Bader_charge_e": 1.62}, "over_the_lowest_form_eV": {"r²SCAN": 0.0}}, {"form": "B", "Mg": {"height_A": 3.37, "neighbours_A": {"Rh": [2.69, 2.69, 2.7, 2.71, 2.71, 2.71, 2.71, 2.73, 2.73, 2.74, 2.75, 2.77]}, "next_atom_beyond_those_A": 3.58, "Voronoi_volume_A3": 14.3, "from_the_nearest_Rh_site_A": 0.04, "Bader_charge_e": 1.62}, "over_the_lowest_form_eV": {"r²SCAN": 0.02}}, {"form": "C", "Mg": {"height_A": 0.74, "neighbours_A": {"Rh": [2.52, 2.56, 2.59, 2.67, 2.71, 2.74, 2.8, 2.87, 2.95, 3.0, 3.03]}, "next_atom_beyond_those_A": 3.4, "Voronoi_volume_A3": 15.6, "from_the_nearest_Rh_site_A": 0.14, "Bader_charge_e": 1.61}, "over_the_lowest_form_eV": {"r²SCAN": 0.08}}], "lowest_form_over_the_lowest_state_of_Mg_here_eV": {"r²SCAN": 0.0, "PBEsol": 0.0, "RPBE": 0.0}}, {"defect": "Mg in place of Rh, with one Rh vacancy", "searched": {"PET-MAD": {"starts": 292, "forms": 253, "paths": 440}, "r²SCAN": {"forms": 12, "paths": 11, "further_tops_looked_at": 5}}, "forms": [{"form": "A", "Mg": {"height_A": 0.31, "neighbours_A": {"Rh": [2.7, 2.7, 2.71, 2.77, 2.77, 2.79, 2.82, 2.85, 2.97, 3.15, 3.19, 3.26]}, "next_atom_beyond_those_A": 3.78, "Voronoi_volume_A3": 17.6, "from_the_nearest_Rh_site_A": 0.75, "Bader_charge_e": 1.61}, "emptiest_Rh_site_before_it_was_emptied": {"height_A": 0.52, "neighbours_A": {"Rh": [2.48, 2.52, 2.55, 2.58, 2.59, 2.6, 2.61, 2.64, 2.66]}, "next_atom_beyond_those_A": 3.45, "Voronoi_volume_A3": 14.0}, "nearest_atom_to_that_site_now_A": 1.77, "Mg_to_that_A": 1.77, "over_the_lowest_form_eV": {"r²SCAN": 0.0}}, {"form": "B", "Mg": {"height_A": 0.68, "neighbours_A": {"Rh": [2.52, 2.54, 2.7, 2.71, 2.81, 2.82, 2.86, 2.87, 2.98, 3.11]}, "next_atom_beyond_those_A": 3.24, "Voronoi_volume_A3": 16.9, "from_the_nearest_Rh_site_A": 0.52, "Bader_charge_e": 1.6}, "emptiest_Rh_site_before_it_was_emptied": {"height_A": 0.52, "neighbours_A": {"Rh": [2.48, 2.52, 2.55, 2.58, 2.59, 2.6, 2.61, 2.64, 2.66]}, "next_atom_beyond_those_A": 3.45, "Voronoi_volume_A3": 14.0}, "nearest_atom_to_that_site_now_A": 2.11, "Mg_to_that_A": 2.11, "over_the_lowest_form_eV": {"r²SCAN": 0.33}}, {"form": "C", "Mg": {"height_A": 0.48, "neighbours_A": {"Rh": [2.53, 2.54, 2.58, 2.59, 2.62, 2.64, 2.64, 2.65, 2.86, 3.06]}, "next_atom_beyond_those_A": 3.44, "Voronoi_volume_A3": 14.5, "from_the_nearest_Rh_site_A": 0.26, "Bader_charge_e": 1.59}, "emptiest_Rh_site_before_it_was_emptied": {"height_A": 0.52, "neighbours_A": {"Rh": [2.48, 2.52, 2.55, 2.58, 2.59, 2.6, 2.61, 2.64, 2.66]}, "next_atom_beyond_those_A": 3.45, "Voronoi_volume_A3": 14.0}, "nearest_atom_to_that_site_now_A": 2.09, "Mg_to_that_A": 4.51, "over_the_lowest_form_eV": {"r²SCAN": 0.77}}, {"form": "D", "Mg": {"height_A": 0.42, "neighbours_A": {"Rh": [2.54, 2.58, 2.59, 2.59, 2.61, 2.61, 2.66, 2.67, 2.74]}, "next_atom_beyond_those_A": 3.31, "Voronoi_volume_A3": 14.5, "from_the_nearest_Rh_site_A": 0.17, "Bader_charge_e": 1.59}, "emptiest_Rh_site_before_it_was_emptied": {"height_A": 0.52, "neighbours_A": {"Rh": [2.48, 2.52, 2.55, 2.58, 2.59, 2.6, 2.61, 2.64, 2.66]}, "next_atom_beyond_those_A": 3.45, "Voronoi_volume_A3": 14.0}, "nearest_atom_to_that_site_now_A": 2.18, "Mg_to_that_A": 3.53, "over_the_lowest_form_eV": {"r²SCAN": 0.85}}, {"form": "E", "Mg": {"height_A": 0.45, "neighbours_A": {"Rh": [2.48, 2.57, 2.58, 2.6, 2.6, 2.62, 2.63, 2.67, 2.75]}, "next_atom_beyond_those_A": 3.46, "Voronoi_volume_A3": 14.4, "from_the_nearest_Rh_site_A": 0.09, "Bader_charge_e": 1.58}, "emptiest_Rh_site_before_it_was_emptied": {"height_A": 0.85, "neighbours_A": {"Rh": [2.48, 2.52, 2.6, 2.62, 2.64, 2.68, 2.73, 2.77, 2.89, 2.91]}, "next_atom_beyond_those_A": 3.2, "Voronoi_volume_A3": 14.9}, "nearest_atom_to_that_site_now_A": 2.23, "Mg_to_that_A": 4.51, "over_the_lowest_form_eV": {"r²SCAN": 1.06}}, {"form": "F", "Mg": {"height_A": 0.43, "neighbours_A": {"Rh": [2.51, 2.58, 2.59, 2.6, 2.62, 2.64, 2.64, 2.67, 2.78]}, "next_atom_beyond_those_A": 3.34, "Voronoi_volume_A3": 14.6, "from_the_nearest_Rh_site_A": 0.11, "Bader_charge_e": 1.59}, "emptiest_Rh_site_before_it_was_emptied": {"height_A": 0.85, "neighbours_A": {"Rh": [2.48, 2.52, 2.6, 2.62, 2.64, 2.68, 2.73, 2.77, 2.89, 2.91]}, "next_atom_beyond_those_A": 3.2, "Voronoi_volume_A3": 14.9}, "nearest_atom_to_that_site_now_A": 2.24, "Mg_to_that_A": 4.14, "over_the_lowest_form_eV": {"r²SCAN": 1.09}}], "lowest_form_over_the_lowest_state_of_Mg_here_eV": {"r²SCAN": 0.54, "PBEsol": 0.54, "RPBE": 0.45}, "main_hops": [{"hop": 1, "between_forms": ["A", "one that isn't listed"], "atoms_that_move_A": [["Rh", 2.38], ["Mg", 1.91], ["Rh", 0.97]], "Mg_at_the_top": {"height_A": 0.27, "neighbours_A": {"Rh": [2.55, 2.62, 2.63, 2.68, 2.7, 2.82, 2.84, 2.89, 2.93, 2.96, 3.26]}, "next_atom_beyond_those_A": 3.64, "Voronoi_volume_A3": 16.2, "Bader_charge_e": 1.6}, "top_over_the_lowest_form_eV": {"r²SCAN": 1.16}}, {"hop": 2, "between_forms": ["one that isn't listed", "F"], "atoms_that_move_A": [["Rh", 2.17], ["Rh", 0.88]], "Rh_at_the_top": {"height_A": 0.6, "neighbours_A": {"Rh": [2.41, 2.55, 2.56, 2.59, 2.62]}, "next_atom_beyond_those_A": 2.93, "Voronoi_volume_A3": 16.6, "Bader_charge_e": 0.02}, "top_over_the_lowest_form_eV": {"r²SCAN": 1.18}}, {"hop": 3, "between_forms": ["C", "B"], "atoms_that_move_A": [["Rh", 2.02], ["Mg", 1.91]], "Mg_at_the_top": {"height_A": 0.5, "neighbours_A": {"Rh": [2.5, 2.54, 2.56, 2.59, 2.75, 2.8, 2.81, 2.94, 2.97, 3.03]}, "next_atom_beyond_those_A": 3.27, "Voronoi_volume_A3": 15.7, "Bader_charge_e": 1.59}, "top_over_its_two_ends_eV": {"r²SCAN": [0.47, 0.92]}, "top_over_the_lowest_form_eV": {"r²SCAN": 1.25}}, {"hop": 4, "between_forms": ["C", "F"], "atoms_that_move_A": [["Rh", 2.0]], "Rh_at_the_top": {"height_A": 0.19, "neighbours_A": {"Rh": [2.57, 2.58, 2.61, 2.62, 2.65, 2.81, 2.83, 2.95, 3.06, 3.16, 3.21]}, "next_atom_beyond_those_A": 3.55, "Voronoi_volume_A3": 16.9, "Bader_charge_e": 0.01}, "top_over_its_two_ends_eV": {"r²SCAN": [0.48, 0.17]}, "top_over_the_lowest_form_eV": {"r²SCAN": 1.25}}, {"hop": 5, "between_forms": ["D", "E"], "atoms_that_move_A": [["Rh", 2.11]], "Rh_at_the_top": {"height_A": 0.47, "neighbours_A": {"Rh": [2.37, 2.46, 2.52]}, "next_atom_beyond_those_A": 2.78, "Voronoi_volume_A3": 17.2, "Bader_charge_e": 0.03}, "top_over_its_two_ends_eV": {"r²SCAN": [0.73, 0.52]}, "top_over_the_lowest_form_eV": {"r²SCAN": 1.59}}], "lowest_route_along_[-111]": {"hops_in_a_repeat": 18, "repeat_A": {"[-111]": 6.58, "[1-45]": 0.0}, "highest_hop": 4, "migration_barrier_eV": {"r²SCAN": 1.25, "PBEsol": 1.32, "RPBE": 1.17}}, "lowest_route_along_[1-45]": {"hops_in_a_repeat": 11, "repeat_A": {"[-111]": 2.19, "[1-45]": 4.11}, "highest_hop": 5, "migration_barrier_eV": {"r²SCAN": 1.59, "PBEsol": 1.63, "RPBE": 1.46}}}, {"defect": "Mg as an interstitial, or on a site beside an interstitial Rh atom", "searched": {"PET-MAD": {"starts": 171, "forms": 29, "paths": 306}, "r²SCAN": {"forms": 8, "paths": 4, "further_tops_looked_at": 1}}, "forms": [{"form": "A", "Mg": {"height_A": 1.74, "neighbours_A": {"Rh": [2.67, 2.67, 2.7, 2.72, 2.74, 2.75, 2.78, 2.81, 2.87, 2.88, 2.9, 3.06]}, "next_atom_beyond_those_A": 3.39, "Voronoi_volume_A3": 15.6, "from_the_nearest_Rh_site_A": 0.19, "Bader_charge_e": 1.62}, "Rh_atom_farthest_off_a_site": {"height_A": 0.43, "neighbours_A": {"Rh": [2.37, 2.42, 2.42, 2.45, 2.47, 2.48, 2.53, 2.6, 2.62]}, "next_atom_beyond_those_A": 3.37, "Voronoi_volume_A3": 12.2, "from_the_nearest_Rh_site_A": 2.03}, "Mg_to_that_A": 3.51, "host_atoms_well_off_their_sites": 1, "over_the_lowest_form_eV": {"r²SCAN": 0.0}}, {"form": "B", "Mg": {"height_A": 0.71, "neighbours_A": {"Rh": [2.58, 2.59, 2.64, 2.74, 2.75, 2.79, 2.85, 2.86, 2.97, 3.03, 3.04]}, "next_atom_beyond_those_A": 3.37, "Voronoi_volume_A3": 16.3, "from_the_nearest_Rh_site_A": 0.19, "Bader_charge_e": 1.61}, "Rh_atom_farthest_off_a_site": {"height_A": 0.44, "neighbours_A": {"Rh": [2.37, 2.42, 2.43, 2.45, 2.47, 2.47, 2.55, 2.61, 2.61]}, "next_atom_beyond_those_A": 3.32, "Voronoi_volume_A3": 12.2, "from_the_nearest_Rh_site_A": 2.02}, "Mg_to_that_A": 3.37, "host_atoms_well_off_their_sites": 1, "over_the_lowest_form_eV": {"r²SCAN": 0.09}}, {"form": "C", "Mg": {"height_A": 0.5, "neighbours_A": {"Rh": [2.35, 2.37, 2.41, 2.42, 2.44, 2.45, 2.58, 2.59, 2.64]}, "next_atom_beyond_those_A": 3.22, "Voronoi_volume_A3": 11.9, "from_the_nearest_Rh_site_A": 2.06, "Bader_charge_e": 1.57}, "over_the_lowest_form_eV": {"r²SCAN": 0.29}}, {"form": "D", "Mg": {"height_A": 0.64, "neighbours_A": {"Rh": [2.45, 2.45, 2.54, 2.54, 2.6, 2.67, 2.71, 2.84, 2.94, 2.95]}, "next_atom_beyond_those_A": 3.21, "Voronoi_volume_A3": 14.4, "from_the_nearest_Rh_site_A": 0.28, "Bader_charge_e": 1.59}, "Rh_atom_farthest_off_a_site": {"height_A": 0.41, "neighbours_A": {"Rh": [2.36, 2.41, 2.43, 2.48, 2.48, 2.56, 2.6, 2.61], "Mg": [2.45]}, "next_atom_beyond_those_A": 3.36, "Voronoi_volume_A3": 12.2, "from_the_nearest_Rh_site_A": 2.01}, "Mg_to_that_A": 2.45, "host_atoms_well_off_their_sites": 1, "over_the_lowest_form_eV": {"r²SCAN": 0.51}}], "lowest_form_over_the_lowest_state_of_Mg_here_eV": {"r²SCAN": 1.52, "PBEsol": 1.61, "RPBE": 1.35}, "main_hops": [{"hop": 1, "between_forms": ["C", "D"], "atoms_that_move_A": [["Mg", 2.43], ["Rh", 2.1]], "Mg_at_the_top": {"height_A": 0.55, "neighbours_A": {"Rh": [2.36, 2.36, 2.39, 2.49, 2.49, 2.62, 2.72, 2.87, 2.92, 3.0, 3.07]}, "next_atom_beyond_those_A": 3.56, "Voronoi_volume_A3": 13.6, "Bader_charge_e": 1.58}, "top_over_its_two_ends_eV": {"r²SCAN": [1.26, 1.05]}, "top_over_the_lowest_form_eV": {"r²SCAN": 1.55}}], "lowest_route_along_[-111]": {"hops_in_a_repeat": 4, "repeat_A": {"[-111]": 2.19, "[1-45]": 4.1}, "highest_hop": 1, "migration_barrier_eV": {"r²SCAN": 1.55, "PBEsol": 1.58, "RPBE": 1.46}}, "lowest_route_along_[1-45]": {"hops_in_a_repeat": 4, "repeat_A": {"[-111]": 2.19, "[1-45]": 4.1}, "highest_hop": 1, "migration_barrier_eV": {"r²SCAN": 1.55, "PBEsol": 1.58, "RPBE": 1.46}}}], "result": {"in the perfect crystal": {"carried_in_r²SCAN_by": "Mg in place of Rh, with one Rh vacancy", "activation_energy_eV": {"r²SCAN": 3.59, "PBEsol": 3.92, "RPBE": 3.31}}, "along [-111]": {"carried_in_r²SCAN_by": "Mg in place of Rh, with one Rh vacancy", "activation_energy_eV": {"r²SCAN": 1.79, "PBEsol": 1.85, "RPBE": 1.62}}, "along [1-45]": {"carried_in_r²SCAN_by": "Mg in place of Rh, with one Rh vacancy", "activation_energy_eV": {"r²SCAN": 2.13, "PBEsol": 2.17, "RPBE": 1.91}}, "segregation_energy_eV_negative_if_bound": {"r²SCAN": -0.18, "PBEsol": -0.21, "RPBE": -0.18}, "easiest_top_over_the_lowest_state_in_the_perfect_crystal_eV": {"r²SCAN": 1.62, "PBEsol": 1.65, "RPBE": 1.44}, "easiest_direction_less_the_perfect_crystal_eV": {"r²SCAN": -1.8, "PBEsol": -2.07, "RPBE": -1.7}, "agreement": "The methods agree on the sign. In r²SCAN, PBEsol and RPBE the activation energy is lower along the boundary. They span 0.37 eV, or 18% of the largest.", "with_the_segregation_energy_counted": {"about": "That difference plus the segregation energy is the change in the activation energy of the flux of Mg, while it's dilute and in equilibrium with the perfect crystal. A strongly bound one soon fills its sites, and then gains less.", "easiest_direction_less_the_perfect_crystal_eV": {"r²SCAN": -1.98, "PBEsol": -2.27, "RPBE": -1.88}, "agreement": "The methods agree on the sign. In r²SCAN, PBEsol and RPBE that flux has a lower activation energy along the boundary. They span 0.39 eV, or 17% of the largest."}, "log10_rates": {"about": "The common logarithm of (kT/h) exp(−E/kT), per second, with that activation energy as E. The prefactor is assumed, and entropies and correlation are left out, so it may be off by a few powers of ten.", "at_100_C": {"easiest direction": {"r²SCAN": -11.3, "PBEsol": -12.1, "RPBE": -9.0, "spread": 3.1}, "perfect crystal": {"r²SCAN": -35.6, "PBEsol": -40.1, "RPBE": -31.8, "spread": 8.3}}, "at_400_C": {"easiest direction": {"r²SCAN": -0.3, "PBEsol": -0.7, "RPBE": 1.0, "spread": 1.7}, "perfect crystal": {"r²SCAN": -13.7, "PBEsol": -16.2, "RPBE": -11.6, "spread": 4.6}}}}, "structures": {"of": "Mg in place of Rh, with one Rh vacancy, at the boundary, relaxed in r²SCAN", "cell_A": [[8.7772, -4.1051, 0.0], [2.1943, 8.2103, 0.0], [0.0, 0.0, 24.8754]], "boundary_at_z_A": 12.44, "symbols": "Rh Rh Rh Rh Rh Rh Rh Rh Rh Rh Rh Rh Rh Rh Rh Rh Rh Rh Rh Rh Rh Rh Rh Rh Rh Rh Rh Rh Rh Rh Rh Rh Rh Rh Rh Rh Rh Rh Rh Rh Rh Rh Rh Rh Rh Rh Rh Rh Rh Rh Rh Rh Rh Rh Rh Rh Rh Rh Rh Rh Rh Rh Rh Rh Rh Rh Rh Rh Rh Rh Rh Rh Rh Rh Rh Rh Rh Rh Rh Rh Rh Rh Rh Rh Rh Rh Rh Rh Rh Rh Rh Rh Rh Rh Rh Rh Rh Rh Rh Rh Rh Rh Rh Rh Rh Rh Rh Rh Rh Rh Rh Rh Rh Rh Rh Rh Rh Rh Rh Rh Rh Rh Rh Rh Rh Rh Rh Rh Rh Rh Rh Rh Rh Rh Rh Rh Rh Rh Rh Rh Rh Rh Mg", "lowest_form_A": [[2.66, 3.67, 0.52], [0.66, 5.29, 0.85], [0.54, 2.43, 1.38], [-1.68, 3.95, 1.9], [1.61, 3.95, 22.97], [1.64, 6.53, 23.5], [-0.44, 1.18, 24.03], [-0.63, 3.67, 24.35], [9.25, 3.67, 0.52], [7.24, 5.29, 0.85], [7.12, 2.43, 1.38], [4.9, 3.95, 1.9], [8.19, 3.95, 22.97], [8.22, 6.53, 23.5], [6.14, 1.18, 24.03], [5.96, 3.67, 24.35], [7.05, 7.78, 0.52], [5.04, 9.39, 0.85], [4.93, 6.53, 1.38], [2.71, 8.06, 1.9], [6.0, 8.06, 22.97], [6.02, 10.64, 23.5], [3.95, 5.29, 24.03], [3.76, 7.78, 24.35], [2.74, 5.44, 2.43], [2.73, 2.77, 2.95], [0.53, 4.24, 3.41], [0.54, 1.61, 3.95], [-1.66, 3.08, 4.45], [2.73, 4.54, 4.97], [0.53, 6.0, 5.48], [0.52, 3.36, 5.96], [0.53, 0.74, 6.49], [2.72, 6.31, 7.01], [2.71, 3.67, 7.49], [0.52, 5.12, 8.01], [0.51, 2.5, 8.51], [-1.69, 3.95, 9.04], [2.71, 5.41, 9.57], [2.7, 2.81, 10.03], [0.52, 4.24, 10.54], [0.52, 1.62, 11.0], [2.57, 6.82, 11.72], [-0.4, 4.53, 12.95], [1.69, 5.77, 13.82], [3.91, 4.25, 14.31], [-0.51, 2.78, 14.83], [-0.5, 5.42, 15.37], [1.69, 3.96, 15.8], [1.67, 6.6, 16.36], [3.86, 5.13, 16.86], [-0.53, 3.67, 17.38], [1.66, 2.21, 17.88], [1.67, 4.85, 18.37], [1.66, 7.47, 18.91], [-0.53, 1.89, 19.4], [-0.54, 4.54, 19.9], [1.66, 3.08, 20.42], [1.65, 5.72, 20.92], [3.84, 4.25, 21.46], [-0.55, 2.77, 21.92], [-0.54, 5.44, 22.44], [9.32, 5.44, 2.43], [9.31, 2.77, 2.95], [7.11, 4.25, 3.42], [7.12, 1.62, 3.94], [4.92, 3.08, 4.45], [9.31, 4.54, 4.98], [7.11, 6.0, 5.48], [7.11, 3.36, 5.97], [7.11, 0.74, 6.5], [9.3, 6.31, 6.98], [9.3, 3.66, 7.49], [7.1, 5.13, 8.01], [7.1, 2.48, 8.53], [4.91, 3.97, 9.06], [9.3, 5.43, 9.5], [9.32, 2.75, 10.04], [7.14, 4.25, 10.55], [7.11, 1.68, 11.09], [9.19, 7.02, 11.62], [9.41, 4.53, 11.91], [6.14, 4.53, 12.94], [8.14, 2.9, 13.28], [8.25, 5.78, 13.81], [10.48, 4.28, 14.32], [6.05, 2.77, 14.85], [6.08, 5.45, 15.37], [8.26, 3.96, 15.84], [8.25, 6.6, 16.36], [10.45, 5.14, 16.86], [6.05, 3.67, 17.39], [8.24, 2.21, 17.9], [8.25, 4.84, 18.38], [8.24, 7.47, 18.92], [6.05, 1.9, 19.4], [6.05, 4.54, 19.9], [8.24, 3.08, 20.43], [8.24, 5.72, 20.94], [10.42, 4.24, 21.46], [6.03, 2.78, 21.92], [6.04, 5.44, 22.45], [7.13, 9.54, 2.43], [7.11, 6.88, 2.95], [4.92, 8.35, 3.42], [4.93, 5.72, 3.95], [2.73, 7.18, 4.46], [7.12, 8.64, 4.98], [4.92, 10.1, 5.48], [4.91, 7.48, 5.98], [4.92, 4.85, 6.5], [7.1, 10.42, 6.99], [7.11, 7.78, 7.5], [4.9, 9.24, 8.02], [4.9, 6.59, 8.54], [2.73, 8.05, 9.04], [7.1, 9.57, 9.53], [7.08, 6.86, 10.06], [4.94, 8.36, 10.55], [4.86, 5.74, 11.09], [6.9, 11.18, 11.65], [7.19, 8.66, 11.92], [3.9, 8.66, 12.91], [5.91, 7.01, 13.26], [6.05, 9.85, 13.85], [8.3, 8.36, 14.31], [3.85, 6.89, 14.83], [3.86, 9.57, 15.31], [6.06, 8.07, 15.84], [6.05, 10.7, 16.35], [8.25, 9.23, 16.86], [3.85, 7.78, 17.38], [6.06, 6.32, 17.89], [6.05, 8.96, 18.37], [6.04, 11.58, 18.91], [3.86, 6.01, 19.39], [3.85, 8.65, 19.9], [6.05, 7.19, 20.43], [6.04, 9.83, 20.93], [8.22, 8.35, 21.46], [3.84, 6.88, 21.92], [3.85, 9.54, 22.44], [1.96, 3.23, 12.74]], "top_of_the_easiest_route_A": [[2.66, 3.67, 0.52], [0.66, 5.29, 0.85], [0.54, 2.43, 1.38], [-1.68, 3.95, 1.9], [1.61, 3.95, 22.97], [1.64, 6.53, 23.5], [-0.44, 1.18, 24.03], [-0.63, 3.67, 24.35], [9.25, 3.67, 0.52], [7.24, 5.29, 0.85], [7.12, 2.43, 1.38], [4.9, 3.95, 1.9], [8.19, 3.95, 22.97], [8.22, 6.53, 23.5], [6.14, 1.18, 24.03], [5.96, 3.67, 24.35], [7.05, 7.78, 0.52], [5.04, 9.39, 0.85], [4.93, 6.53, 1.38], [2.71, 8.06, 1.9], [6.0, 8.06, 22.97], [6.02, 10.64, 23.5], [3.95, 5.29, 24.03], [3.76, 7.78, 24.35], [2.74, 5.43, 2.44], [2.73, 2.77, 2.95], [0.53, 4.23, 3.42], [0.55, 1.6, 3.94], [-1.64, 3.06, 4.45], [2.74, 4.51, 4.98], [0.54, 5.97, 5.48], [0.54, 3.34, 5.98], [0.54, 0.71, 6.49], [2.73, 6.28, 6.97], [2.74, 3.64, 7.52], [0.54, 5.09, 8.03], [0.55, 2.45, 8.54], [-1.65, 3.92, 9.01], [2.73, 5.41, 9.53], [2.76, 2.72, 10.06], [0.56, 4.17, 10.58], [0.56, 1.58, 11.09], [2.62, 7.07, 11.61], [-0.46, 4.54, 12.97], [1.49, 2.87, 13.19], [1.63, 5.83, 13.79], [3.89, 4.3, 14.42], [-0.56, 2.8, 14.86], [-0.54, 5.5, 15.37], [1.65, 3.99, 15.81], [1.65, 6.63, 16.35], [3.84, 5.18, 16.89], [-0.55, 3.7, 17.39], [1.64, 2.24, 17.89], [1.65, 4.87, 18.38], [1.64, 7.49, 18.91], [-0.55, 1.92, 19.39], [-0.55, 4.56, 19.9], [1.65, 3.1, 20.42], [1.64, 5.73, 20.93], [3.83, 4.26, 21.47], [-0.56, 2.79, 21.92], [-0.54, 5.44, 22.44], [9.33, 5.43, 2.43], [9.31, 2.76, 2.95], [7.11, 4.23, 3.42], [7.13, 1.6, 3.94], [4.93, 3.06, 4.46], [9.32, 4.52, 4.97], [7.13, 5.98, 5.48], [7.12, 3.34, 5.97], [7.13, 0.72, 6.49], [9.32, 6.28, 6.98], [9.31, 3.63, 7.49], [7.11, 5.08, 8.02], [7.11, 2.45, 8.53], [4.93, 3.93, 9.13], [9.33, 5.39, 9.51], [9.3, 2.72, 10.06], [7.15, 4.19, 10.58], [7.12, 1.56, 11.05], [9.2, 7.05, 11.56], [9.36, 4.55, 11.94], [6.02, 4.69, 12.93], [8.01, 2.92, 13.21], [8.14, 5.9, 13.77], [10.5, 4.3, 14.27], [6.03, 2.84, 14.85], [6.03, 5.52, 15.34], [8.25, 4.02, 15.78], [8.23, 6.63, 16.35], [10.42, 5.15, 16.85], [6.04, 3.71, 17.39], [8.24, 2.25, 17.88], [8.24, 4.88, 18.36], [8.22, 7.5, 18.91], [6.04, 1.93, 19.39], [6.04, 4.56, 19.9], [8.23, 3.1, 20.42], [8.23, 5.73, 20.93], [10.41, 4.26, 21.46], [6.03, 2.78, 21.92], [6.04, 5.44, 22.45], [7.13, 9.54, 2.43], [7.12, 6.87, 2.95], [4.92, 8.34, 3.41], [4.93, 5.7, 3.95], [2.74, 7.16, 4.45], [7.13, 8.63, 4.97], [4.93, 10.09, 5.47], [4.93, 7.46, 5.96], [4.93, 4.81, 6.5], [7.12, 10.4, 7.01], [7.13, 7.75, 7.48], [4.92, 9.2, 7.99], [4.92, 6.56, 8.49], [2.71, 8.01, 9.03], [7.12, 9.49, 9.54], [7.14, 6.86, 9.98], [4.93, 8.32, 10.48], [4.99, 5.82, 11.03], [7.08, 10.85, 11.75], [4.17, 8.55, 12.95], [6.85, 8.07, 12.24], [6.06, 9.93, 13.88], [8.27, 8.42, 14.36], [3.84, 6.9, 14.84], [3.86, 9.57, 15.35], [6.05, 8.1, 15.83], [6.03, 10.74, 16.39], [8.23, 9.28, 16.87], [3.84, 7.8, 17.39], [6.03, 6.35, 17.9], [6.04, 8.98, 18.39], [6.03, 11.6, 18.92], [3.84, 6.02, 19.4], [3.84, 8.66, 19.9], [6.04, 7.2, 20.43], [6.03, 9.84, 20.93], [8.22, 8.37, 21.46], [3.83, 6.89, 21.93], [3.84, 9.55, 22.44], [3.0, 4.5, 11.99]]}, "run_times": ["search for forms and paths on the learned potential PET-MAD, 18 runs (107 to 145 atoms): 2 to 2,742 s each on 8 vCPUs (AMD EPYC, Intel Xeon).", "search for forms and paths on the learned potential PET-MAD, 2 runs (143 to 145 atoms): 2,165 to 2,388 s each on 16 vCPUs (AMD EPYC).", "force constants on the learned potential PET-MAD, from which DFT's optimiser starts, 15 runs (143 to 145 atoms): 49 to 160 s each on 8 vCPUs (AMD EPYC, Intel Xeon).", "r²SCAN relaxations of forms, paths and saddles in the DFT code, 17 runs (143 to 145 atoms): 15 to 134 s each on one H100.", "r²SCAN single point, with a search for lower electronic states, in the DFT code, 26 runs (107 to 145 atoms): 33 to 60 s each on one H100.", "PBEsol stresses of the perfect crystal, for its lattice, in the DFT code (1 atoms): 6 s on 16 vCPUs (AMD EPYC).", "PBEsol single point, with a search for lower electronic states, in the DFT code, 8 runs (143 to 145 atoms): 23 to 27 s each on one H100.", "RPBE stresses of the perfect crystal, for its lattice, in the DFT code (1 atoms): 5 s on 16 vCPUs (AMD EPYC).", "RPBE single point, with a search for lower electronic states, in the DFT code, 8 runs (143 to 145 atoms): 25 to 37 s each on one H100.", "r²SCAN single point, with a search for lower electronic states, in the DFT code, 2 runs (108 to 144 atoms): 39 to 45 s each on one H200.", "PBEsol single point, with a search for lower electronic states, in the DFT code (144 atoms): 28 s on one H200.", "RPBE single point, with a search for lower electronic states, in the DFT code (144 atoms): 24 s on one H200.", "r²SCAN relaxations of forms, paths and saddles in the DFT code, 8 runs (107 to 108 atoms): 243 to 603 s each on 8 vCPUs (AMD EPYC, AMD EPYC 9755, Intel Xeon, Intel Xeon 6975P-C).", "PBEsol single point, with a search for lower electronic states, in the DFT code, 5 runs (107 to 108 atoms): 139 to 614 s each on 8 vCPUs (AMD EPYC, AMD EPYC 9755, Intel Xeon Platinum 8488C).", "RPBE single point, with a search for lower electronic states, in the DFT code, 5 runs (107 to 108 atoms): 259 to 906 s each on 8 vCPUs (AMD EPYC, AMD EPYC 9755, Intel Xeon, Intel Xeon 6975P-C)."]}